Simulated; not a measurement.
{"material": "amorphous Ge₃₆Ga₁₃Te₄₀.₈Se₁₀.₂", "family": "chalcogenide glasses", "design": {"Ge": 36, "As": 0, "Sb": 0, "Si": 0, "Ga": 13, "chalcogens": {"Te": 80, "Se": 20}}, "nominal_atomic_percent": {"Ge": 36, "Ga": 13, "Te": 40.8, "Se": 10.2}, "method": "One small cell of this glass, which a learned potential quenched from the melt. r²SCAN-D3 in the DFT code relaxed the atoms without spin, in a cell whose volume the potential had set, and HSE06 was run on the result. A gap lies between a cell's highest filled and lowest empty levels at Γ. The gap without tail states leaves about four orbitals per hundred atoms out of each band. The formation energy is from the elements' crystals, with no correction. The quench is many orders of magnitude faster than any real melt's, and the glass has no hydrogen or pores, so a deposited film may be denser or lighter. This composition may crystallise or unmix when it is really melted. In tests r²SCAN-D3 lowered the potential's resting cells by 20 to 75 meV/atom, so the potential's structures are approximate.", "check_against_measurements": "None of these values has been checked against measurements.", "atoms_in_the_cell": {"Ga": 10, "Ge": 28, "Se": 8, "Te": 32}, "shows_crystalline_order": false, "formation_energy_ev_per_atom": -0.084, "r2scan_gap_ev": 0.874, "r2scan_gap_without_tail_states_ev": 1.338, "hse06_gap_ev": 1.138, "hse06_gap_without_tail_states_ev": 1.674, "relaxation": {"converged": true, "steps": 55, "energy_change_ev": -3.872, "largest_force_left_ev_per_angstrom": 0.069}, "structure_from_the_learned_potential": {"cubic_cell_side_angstrom": 13.366, "positions_angstrom": {"Ga": [[12.218, 1.529, 8.295], [3.829, 13.189, 5.772], [7.354, 5.9, 7.471], [2.95, 2.247, 3.852], [3.217, 8.988, 7.243], [7.057, 2.311, 5.104], [7.009, 9.938, 13.281], [9.172, 8.358, 5.278], [13.316, 7.736, 5.811], [10.966, 4.944, 4.949]], "Ge": [[1.259, 7.577, 1.944], [7.813, 0.977, 11.977], [4.889, 4.476, 10.947], [0.832, 4.344, 10.666], [10.936, 10.587, 2.033], [1.642, 1.87, 10.836], [8.846, 7.842, 10.553], [5.02, 5.292, 6.793], [4.597, 2.633, 7.541], [0.385, 7.975, 13.021], [8.847, 9.032, 1.325], [1.626, 11.39, 2.678], [11.996, 11.953, 5.292], [2.286, 5.477, 2.956], [3.832, 8.73, 11.16], [11.67, 6.766, 12.395], [8.66, 10.777, 11.458], [5.064, 11.304, 0.727], [1.912, 6.975, 11.23], [10.704, 4.677, 9.821], [11.691, 12.821, 11.281], [13.03, 3.501, 5.089], [6.454, 2.372, 1.786], [8.408, 4.988, 2.867], [0.426, 11.24, 7.146], [5.091, 6.676, 1.022], [1.351, 11.635, 0.127], [9.092, 12.943, 8.338]], "Se": [[12.904, 10.218, 12.719], [9.375, 7.254, 13.027], [7.877, 8.232, 7.281], [11.273, 7.229, 10.014], [2.613, 11.088, 6.033], [11.036, 7.02, 6.24], [5.992, 0.694, 6.643], [5.895, 7.924, 12.302]], "Te": [[4.285, 1.853, 10.168], [1.419, 5.564, 5.524], [8.304, 1.134, 3.149], [7.596, 7.602, 3.225], [10.993, 0.931, 6.077], [4.258, 7.462, 5.395], [7.465, 4.318, 0.39], [3.457, 5.589, 8.965], [9.604, 10.864, 4.487], [9.591, 12.6, 13.296], [3.047, 5.249, 13.013], [0.744, 8.692, 8.177], [7.772, 5.3, 10.032], [12.788, 12.964, 2.931], [3.458, 11.292, 11.881], [3.545, 8.89, 1.921], [5.117, 3.794, 3.833], [3.787, 13.238, 3.112], [2.223, 1.853, 6.393], [0.683, 0.815, 13.113], [6.982, 12.425, 10.194], [12.956, 4.067, 8.251], [5.059, 9.378, 8.968], [10.188, 1.52, 10.008], [10.676, 11.007, 9.386], [5.374, 0.712, 0.056], [0.671, 13.235, 9.164], [0.859, 3.212, 2.56], [8.836, 3.943, 6.335], [11.948, 4.134, 12.246], [10.96, 5.519, 2.434], [13.174, 9.082, 3.556]]}}, "structure_relaxed_by_dft": {"cubic_cell_side_angstrom": 13.366, "positions_angstrom": {"Ga": [[11.81, 1.651, 8.042], [4.765, 0.423, 6.361], [7.692, 6.462, 7.481], [2.014, 1.214, 3.834], [3.673, 9.425, 7.332], [7.323, 2.681, 5.404], [6.936, 9.917, 0.133], [9.434, 8.68, 5.248], [0.24, 8.05, 5.408], [11.023, 5.227, 4.75]], "Ge": [[1.105, 7.198, 1.744], [7.428, 1.261, 12.061], [4.95, 3.866, 10.8], [0.383, 3.899, 10.837], [10.874, 10.722, 1.789], [1.142, 1.404, 10.749], [8.602, 7.964, 10.641], [5.425, 6.14, 6.56], [3.85, 2.678, 7.188], [0.377, 7.528, 12.789], [8.946, 9.12, 1.383], [2.082, 10.901, 2.716], [12.151, 12.212, 5.467], [2.31, 5.292, 2.803], [3.847, 8.241, 12.032], [11.492, 6.605, 12.197], [8.275, 11.136, 11.741], [4.924, 11.334, 0.868], [2.047, 6.574, 11.135], [10.31, 4.69, 9.535], [11.158, 13.34, 11.386], [13.204, 3.868, 5.001], [5.723, 2.496, 1.858], [8.297, 4.505, 2.528], [1.443, 12.144, 6.78], [4.668, 5.649, 1.49], [1.511, 11.108, 0.135], [8.851, 12.521, 8.376]], "Se": [[13.094, 9.823, 12.458], [9.319, 7.255, 13.099], [8.383, 8.738, 7.389], [11.082, 7.228, 9.914], [3.839, 11.94, 7.722], [11.397, 7.278, 6.01], [6.95, 1.067, 7.118], [6.155, 7.73, 12.636]], "Te": [[3.622, 1.587, 9.908], [1.702, 5.832, 5.369], [8.067, 1.738, 3.097], [7.959, 7.726, 3.345], [11.095, 1.303, 5.565], [4.471, 8.206, 5.199], [7.41, 3.871, 13.35], [3.8, 5.172, 8.487], [9.87, 11.141, 4.291], [9.262, 13.09, 0.081], [3.131, 4.678, 12.767], [0.984, 9.458, 7.495], [7.572, 5.511, 9.938], [0.124, 12.835, 3.119], [3.6, 10.892, 11.855], [3.573, 8.209, 1.555], [5.094, 4.087, 4.923], [4.361, 0.125, 3.789], [1.418, 2.036, 6.241], [0.799, 0.275, 13.141], [6.709, 12.312, 10.02], [12.914, 4.046, 8.319], [4.835, 8.199, 9.254], [9.657, 1.538, 9.595], [10.459, 10.917, 10.242], [5.164, 0.576, 0.017], [13.351, 13.02, 9.043], [0.72, 3.175, 2.489], [9.161, 4.403, 6.415], [11.27, 3.951, 12.113], [10.959, 4.911, 2.22], [13.242, 9.131, 3.029]]}}, "run_times": ["a learned potential's quench at 0.5 K/ps in LAMMPS, 4 melts to a run, 4 runs (399 to 400 atoms): 5,098 to 5,208 s each on 4 vCPUs (AMD EPYC).", "a learned potential's quench of 6 small cells in LAMMPS (78 atoms): 213 s on 4 vCPUs (AMD EPYC).", "r²SCAN-D3 relaxation, 6 runs (78 to 79 atoms): 127 to 417 s each on 16 vCPUs (AMD EPYC, Intel Xeon).", "r²SCAN-D3 single point, 6 runs (78 to 79 atoms): 8 to 15 s each on 16 vCPUs (AMD EPYC, Intel Xeon).", "HSE06 single point, 6 runs (78 to 79 atoms): 26 to 72 s each on 16 vCPUs (AMD EPYC, Intel Xeon)."]}